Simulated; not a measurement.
{"series": "Selective deposition: Hf(NMe₂)₄ [tetrakis(dimethylamido)hafnium] on a layer of each inhibitor on amorphous Al₂O₃ with 7.2 F per nm²", "what_changes": "the inhibitor", "about": "These values are gathered from the members' own records, and the series may have further members that aren't given here. A pair of members is compared in the methods that have both. The methods disagree on it if two put it in opposite orders, each by more than any stated margin, and it's otherwise too close to tell if one is within that margin. Signs are counted likewise. A percentage is null where the mean size is within the margin. Agreement between methods doesn't show that they're right.", "quantities": [{"quantity": "the whole precursor's adsorption energy on the full layer, in eV", "methods_and_checks": ["Plane-wave PAW DFT on slabs in the DFT code. Learned potentials proposed the structures, r²SCAN+rVV10 converged them, and any other method is a single point on those. Energies have no zero-point terms. Each member has the fastest of its searched reactions, by transition-state theory at 250 °C and 10 Pa, so the sort can change along the series. A product can fall back until its by-product leaves, or until a further step uses it up, which is assumed to take a second. An H atom that splits off an arriving molecule on a metal is assumed not to return. The layer is one packing in a small periodic cell, on an ideal slab, and a missing molecule repeats in every cell. A real layer has a range of gaps, and boundaries and dirt, and can spread aside to make room. A co-reactant can also change it, as by hydrolysing a silane's remaining ligands. So these numbers don't say whether a real film grows. No barrier in a layer has been checked against a measurement. Forty cases on layers were searched again, from another seed and with twice the effort. In r²SCAN+rVV10, 76 bound states moved by 0.06 eV on average (5% of the binding), and three were lower by 0.2 to 0.9 eV. 126 reactions' tops moved by 0.15 eV (13% of their mean distance from the gas's level): 12 were lower by 0.2 to 1.3 eV, and 14 higher by 0.2 to 1.0. So the fastest rate at 250 °C moved over a hundredfold on 17 of 75 faces. Both searches share their potentials and their rules for sites, and can miss the same path. These are calculated steps on ideal slabs, and no forecast of whether or where a film grows, even where the methods agree. A rule that we built on such steps called 22 of 50 published cases of selective deposition rightly (44%), where always saying “no selectivity” gets 25."], "members": [{"member": "SiMe₃(NMe₂) [(dimethylamino)trimethylsilane]", "r²SCAN+rVV10": -1.16, "rev-vdW-DF2": -0.84, "optB88-vdW": -1.34, "HSE06-D3(BJ)": -1.08}]}]}